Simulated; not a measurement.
{"material": "F-43m GaAs(110) on Cmce KO(110)", "family": "junctions of semiconductors and insulators", "design": {"substrate": "KO", "film": "GaAs", "fit": 1}, "method": "One abrupt interface between two stoichiometric slabs in vacuum, at 0 K, with the film strained to the substrate. Indices are on the axes of each space group's standard setting. Each crystal was relaxed beforehand in r²SCAN+rVV10 in VASP. The learned potential PET-MAD ranked its faces and endings, and with D3 chose the arrangement, and but for magnetic metals and some other magnets set the film's thinning and inner displacements and each slab's far face, which DFT holds as they are. r²SCAN+rVV10 in our DFT code (PAW, 480 eV, dipole correction) relaxed up to 6 Å on each side of the interface, and the same atoms of each slab alone, for up to three pairs of endings. The values are those of the pair with the highest work of separation less the cost of its two cuts, which is the potential's less what the bare slabs gain in DFT. Band edges are those of the unstrained bulk crystals in HSE06, plus any spin–orbit shift from r²SCAN in VASP, lined up by the atoms' potentials in each slab's middle, and followed to the interface along any field there.", "check_against_measurements": {"summary": "The valence offsets were compared with published measurements on 103 pairs, whatever face was measured, and the conduction offsets on 40, many of them derived from measured gaps. They were 0.91 and 0.93 eV off (root mean square). Half of the valence offsets were within 0.38 eV, but 19 missed by over 1 eV, and the worst by 3.9 eV. Sorted afterwards, those with a face that is said to be made neutral by a partly filled plane, or with a warning of a field, did no better than predicting no change, and those with a gap of over 6 eV were about 1.2 eV off. The work and the dipole are unchecked. About a fifth of the library was added after this comparison: most of its magnets, ordered alloys and semimetals, every crystal of over 24 atoms, and those with Pr, Nd or a noble gas.", "properties": {"valence offset": {"bar": "missed, with a mean error in a change of 0.92 eV, against a bar of 0.35 and 1.76 for predicting no change", "least_change_taken_as_resolved": "0.95 eV"}, "conduction offset": {"bar": "missed, with a mean error in a change of 0.70 eV, against a bar of 0.35 and 1.42 for predicting no change", "least_change_taken_as_resolved": "0.95 eV"}}}, "known_limit": "Our DFT code often warns that a k-mesh, which is shifted off Γ, lacks the crystal's symmetry. For 107 bulk crystals with that warning, the HSE06 gaps were within 0.1 eV of VASP's. Its effect on the slabs is untested.", "warnings": ["Nothing tests how far the two crystals would react in time, or whether this interface could be grown. Other faces, endings or oxygen contents can give very different values."], "caution": "Some of these results are doubtful; see the notes after them.", "substrate": {"formula": "KO", "space_group": "Cmce", "lattice_lengths_A": [6.664, 6.911, 6.423], "face": "(110)", "cells_in_the_ending": 1, "outer_planes_before_relaxing": "KO, KO at 0.9 Å, KO at 2.4 Å", "on_the_relaxed_bare_face": "each element's outermost atom lies at a depth of 0.0 Å for K and 0.2 Å for O", "hse06_gap_eV": 4.24, "r2scan_rvv10_gap_without_spin_orbit_coupling_eV": 2.93, "spin_orbit_coupling_included": false, "bare_ionisation_energy_eV": 3.61, "bare_electron_affinity_eV": -0.63}, "film": {"formula": "GaAs", "space_group": "F-43m", "lattice_lengths_A": [5.65, 5.65, 5.65], "face": "(110)", "cells_in_the_ending": 1, "outer_planes_before_relaxing": "GaAs, GaAs at 2.0 Å", "on_the_relaxed_bare_face": "each element's outermost atom lies at a depth of 0.0 Å for As and 0.7 Å for Ga", "note": "The lattice lengths are the unstrained crystal's, and the bare levels the strained film's.", "hse06_gap_eV": 1.31, "r2scan_rvv10_gap_without_spin_orbit_coupling_eV": 1.02, "spin_orbit_coupling_included": true, "bare_ionisation_energy_eV": 5.19, "bare_electron_affinity_eV": 3.89}, "fit": "4 cells of GaAs(110) on 3 of KO(110), with [1-10] along [1-1-2], in 92.5 Å² and 192 atoms; the film is strained by +4.1% and −1.5% in the plane and −0.7% along its normal", "values": {"valence_offset_eV": 0.24, "conduction_offset_eV": -2.69, "work_of_separation_J_per_m2": 0.47, "shortest_distance_across_A": 1.94, "interface_dipole_eV": 1.82, "alignment": "straddling (type I), with the lower conduction edge in GaAs and the higher valence edge in GaAs"}, "standard_errors": {}, "definitions": {"valence_offset_eV": "The film's valence edge less the substrate's.", "conduction_offset_eV": "The film's conduction edge less the substrate's.", "work_of_separation_J_per_m2": "The energy to part the interface into two relaxed slabs, with the film still strained.", "shortest_distance_across_A": "The shortest distance between an atom of the substrate and one of the film.", "interface_dipole_eV": "How far joining raises the film's levels against the substrate's, from where a common vacuum level puts them."}, "search": ["the learned potential PET-MAD, with D3's dispersion, relaxed 32 placings, and has a work of separation of 0.57 J/m² for this one", "KO ends, before relaxing and in one cell of its face, in KO, KO at 0.9 Å, KO at 2.4 Å", "GaAs ends, before relaxing and in one cell of its face, in GaAs, GaAs at 2.0 Å"], "other_endings": [], "bonding": "shortest distance across 1.94 Å (Ga–O, the film's atom first); contacts within 1.17 times their covalent radii and 0.7 Å of both atoms' shortest: Ga–O 1.1 per nm² at 1.94 Å, As–K 7.6 per nm² at 3.26–3.62 Å, Ga–K 2.2 per nm² at 3.41–3.79 Å", "structure": {"cell_A": [[4.8, 6.424, 0.0], [-9.6, 6.424, 0.0], [0.0, 0.0, 56.0]], "symbols": "K O O K K O O K K O O K K O O K K O O K K O O K K O O K K O O K K O O K K O O K K O O K K O O K K O O K K O O K K O O K K O O K K O O K K O O K K O O K K O O K K O O K K O O K K O O K K O O K Ga As Ga As Ga As Ga As Ga As Ga As Ga As Ga As Ga As Ga As Ga As Ga As Ga As Ga As Ga As Ga As Ga As Ga As Ga As Ga As Ga As Ga As Ga As Ga As Ga As Ga As Ga As Ga As Ga As Ga As Ga As Ga As Ga As Ga As Ga As Ga As Ga As Ga As Ga As Ga As Ga As Ga As Ga As Ga As Ga As Ga As Ga As Ga As", "substrate_atoms": 96, "positions_from_the_learned_potential_A": [[-5.9, 5.01, 6.95], [-8.29, 5.95, 7.1], [-2.58, 6.86, 7.89], [-0.09, 8.03, 7.79], [-3.37, 11.25, 9.41], [-0.95, 10.07, 9.3], [-0.09, 9.18, 10.17], [-2.46, 8.04, 10.23], [-5.69, 4.82, 11.75], [-8.08, 5.98, 11.76], [-2.4, 6.87, 12.61], [-4.79, 8.03, 12.62], [-3.2, 11.24, 14.15], [-0.79, 10.08, 14.16], [-4.71, 9.19, 15.01], [-2.3, 8.03, 15.02], [-5.51, 4.82, 16.55], [-7.9, 5.98, 16.56], [-2.22, 6.87, 17.41], [-4.61, 8.03, 17.42], [-3.03, 11.24, 18.94], [-5.42, 3.66, 18.95], [-4.55, 9.19, 19.81], [-2.17, 8.05, 19.88], [-5.28, 4.79, 21.33], [-7.65, 5.87, 21.43], [-2.15, 6.95, 22.27], [-4.49, 8.02, 22.5], [-2.71, 11.05, 23.86], [-0.44, 9.82, 23.55], [-4.71, 9.2, 24.95], [-1.28, 7.68, 24.77], [3.7, 5.01, 6.95], [1.31, 5.95, 7.1], [-7.38, 6.86, 7.89], [-4.89, 8.03, 7.79], [1.43, 4.82, 9.41], [-5.75, 10.07, 9.3], [-4.89, 9.18, 10.17], [-7.26, 8.04, 10.23], [-5.69, 11.24, 11.75], [1.52, 5.98, 11.76], [-7.2, 6.87, 12.61], [0.01, 1.61, 12.62], [1.6, 4.82, 14.15], [-5.59, 10.08, 14.16], [0.09, 2.77, 15.01], [-7.1, 8.03, 15.02], [-5.51, 11.24, 16.55], [1.7, 5.98, 16.56], [-7.02, 6.87, 17.41], [0.19, 1.61, 17.42], [1.77, 4.82, 18.94], [-5.42, 10.08, 18.95], [0.28, 2.75, 19.74], [-6.85, 7.99, 19.84], [-5.38, 11.13, 21.47], [1.96, 5.97, 21.31], [-6.85, 6.79, 22.33], [0.43, 1.44, 21.93], [1.94, 5.27, 23.99], [-5.28, 10.24, 24.05], [0.35, 3.37, 23.48], [-7.18, 8.47, 24.71], [-1.1, 5.01, 6.95], [-3.49, 5.95, 7.1], [2.22, 6.86, 7.89], [-0.09, 1.61, 7.79], [-3.37, 4.82, 9.41], [-0.95, 3.65, 9.3], [-0.09, 2.76, 10.17], [2.34, 8.04, 10.23], [-0.89, 4.82, 11.75], [-3.28, 5.98, 11.76], [2.4, 6.87, 12.61], [0.01, 8.03, 12.62], [-3.2, 4.82, 14.15], [-0.79, 3.66, 14.16], [0.09, 9.19, 15.01], [-2.3, 1.61, 15.02], [-0.71, 4.82, 16.55], [-3.1, 5.98, 16.56], [2.58, 6.87, 17.41], [0.19, 8.03, 17.42], [-3.03, 4.82, 18.94], [-0.62, 3.66, 18.95], [0.28, 9.18, 19.74], [-2.12, 1.62, 19.76], [-0.55, 4.79, 21.45], [-3.01, 6.04, 21.44], [2.83, 6.9, 22.1], [0.36, 7.91, 21.99], [-3.19, 5.04, 23.98], [-0.57, 4.43, 23.96], [0.69, 9.11, 24.16], [-1.7, 2.11, 24.23], [-0.59, 9.08, 48.38], [-3.23, 3.56, 49.05], [-2.14, 2.89, 46.93], [-2.16, 10.09, 46.84], [-0.91, 9.31, 44.85], [-3.33, 3.65, 44.88], [-2.12, 2.89, 42.88], [-2.15, 10.09, 42.88], [-0.92, 9.32, 40.9], [-3.35, 3.67, 40.9], [-2.12, 2.89, 38.92], [-2.15, 10.09, 38.92], [-0.92, 9.32, 36.93], [-3.35, 3.67, 36.93], [-2.12, 2.89, 34.95], [-2.15, 10.09, 34.95], [-0.92, 9.32, 32.96], [-3.35, 3.67, 32.96], [-2.1, 2.88, 31.03], [-2.17, 10.09, 31.0], [-0.99, 9.34, 29.0], [-3.42, 3.7, 29.09], [-1.89, 2.68, 27.59], [-2.01, 10.01, 26.88], [4.21, 5.87, 48.38], [-8.03, 6.77, 49.05], [-6.94, 6.1, 46.93], [2.64, 6.88, 46.84], [3.89, 6.09, 44.85], [-8.13, 6.87, 44.88], [-6.92, 6.1, 42.88], [2.65, 6.88, 42.88], [3.88, 6.1, 40.9], [-8.15, 6.88, 40.9], [-6.92, 6.1, 38.92], [2.65, 6.88, 38.92], [3.88, 6.1, 36.93], [-8.15, 6.88, 36.93], [-6.92, 6.1, 34.95], [2.65, 6.88, 34.95], [3.88, 6.1, 32.96], [-8.15, 6.88, 32.96], [-6.92, 6.1, 31.0], [2.68, 6.86, 30.96], [3.9, 6.03, 28.97], [-8.14, 6.89, 28.99], [-6.56, 5.87, 27.48], [2.7, 6.78, 26.92], [-2.99, 5.87, 48.38], [-0.82, 6.77, 49.05], [0.26, 6.1, 46.93], [-4.56, 6.88, 46.84], [-3.31, 6.09, 44.85], [-0.93, 6.87, 44.88], [0.28, 6.1, 42.88], [-4.55, 6.88, 42.88], [-3.32, 6.1, 40.9], [-0.95, 6.88, 40.9], [0.28, 6.1, 38.92], [-4.55, 6.88, 38.92], [-3.32, 6.1, 36.93], [-0.95, 6.88, 36.93], [0.28, 6.1, 34.95], [-4.55, 6.88, 34.95], [-3.32, 6.1, 32.96], [-0.95, 6.88, 32.96], [0.29, 6.1, 31.01], [-4.55, 6.89, 30.97], [-3.39, 6.14, 28.95], [-1.01, 6.9, 29.03], [0.55, 5.84, 27.55], [-4.41, 6.76, 26.8], [1.81, 2.66, 48.38], [-5.63, 9.98, 49.05], [-4.54, 9.31, 46.93], [0.24, 3.67, 46.84], [1.49, 2.88, 44.85], [-5.73, 10.08, 44.88], [-4.52, 9.32, 42.88], [0.25, 3.67, 42.88], [1.48, 2.89, 40.9], [-5.75, 10.09, 40.9], [-4.52, 9.32, 38.92], [0.25, 3.67, 38.92], [1.48, 2.89, 36.93], [-5.75, 10.09, 36.93], [-4.52, 9.32, 34.95], [0.25, 3.67, 34.95], [1.48, 2.89, 32.96], [-5.75, 10.09, 32.96], [-4.56, 9.32, 30.93], [0.27, 3.66, 30.98], [1.47, 2.92, 28.96], [-5.73, 10.04, 28.85], [-4.36, 9.23, 26.88], [0.27, 3.56, 26.88]], "relaxed_positions_A": [[-5.9, 5.01, 6.95], [-8.29, 5.95, 7.1], [-2.58, 6.86, 7.89], [-0.09, 8.03, 7.79], [-3.37, 11.25, 9.41], [-0.95, 10.07, 9.3], [-0.09, 9.18, 10.17], [-2.46, 8.04, 10.23], [-5.69, 4.82, 11.75], [-8.08, 5.98, 11.76], [-2.4, 6.87, 12.61], [-4.79, 8.03, 12.62], [-3.2, 11.24, 14.15], [-0.79, 10.08, 14.16], [-4.71, 9.19, 15.01], [-2.3, 8.03, 15.02], [-5.51, 4.82, 16.55], [-7.9, 5.98, 16.56], [-2.22, 6.87, 17.41], [-4.61, 8.03, 17.42], [-3.03, 11.24, 18.94], [-5.42, 3.66, 18.95], [-4.55, 9.2, 19.82], [-2.17, 8.04, 19.86], [-5.28, 4.78, 21.33], [-7.65, 5.88, 21.44], [-2.14, 6.95, 22.27], [-4.48, 8.02, 22.47], [-2.7, 11.03, 23.81], [-0.44, 9.83, 23.6], [-4.74, 9.19, 24.98], [-1.26, 7.64, 24.72], [3.7, 5.01, 6.95], [1.31, 5.95, 7.1], [-7.38, 6.86, 7.89], [-4.89, 8.03, 7.79], [1.43, 4.82, 9.41], [-5.75, 10.07, 9.3], [-4.89, 9.18, 10.17], [-7.26, 8.04, 10.23], [-5.69, 11.24, 11.75], [1.52, 5.98, 11.76], [-7.2, 6.87, 12.61], [0.01, 1.61, 12.62], [1.6, 4.82, 14.15], [-5.59, 10.08, 14.16], [0.09, 2.77, 15.01], [-7.1, 8.03, 15.02], [-5.51, 11.24, 16.55], [1.7, 5.98, 16.56], [-7.02, 6.87, 17.41], [0.19, 1.61, 17.42], [1.77, 4.82, 18.94], [-5.42, 10.08, 18.95], [0.28, 2.76, 19.75], [-6.85, 7.99, 19.83], [-5.36, 11.15, 21.44], [1.97, 5.97, 21.32], [-6.85, 6.8, 22.34], [0.43, 1.47, 21.92], [1.96, 5.28, 23.94], [-5.28, 10.25, 24.08], [0.35, 3.39, 23.53], [-7.19, 8.47, 24.61], [-1.1, 5.01, 6.95], [-3.49, 5.95, 7.1], [2.22, 6.86, 7.89], [-0.09, 1.61, 7.79], [-3.37, 4.82, 9.41], [-0.95, 3.65, 9.3], [-0.09, 2.76, 10.17], [2.34, 8.04, 10.23], [-0.89, 4.82, 11.75], [-3.28, 5.98, 11.76], [2.4, 6.87, 12.61], [0.01, 8.03, 12.62], [-3.2, 4.82, 14.15], [-0.79, 3.66, 14.16], [0.09, 9.19, 15.01], [-2.3, 1.61, 15.02], [-0.71, 4.82, 16.55], [-3.1, 5.98, 16.56], [2.58, 6.87, 17.41], [0.19, 8.03, 17.42], [-3.03, 4.82, 18.94], [-0.62, 3.66, 18.95], [0.28, 9.18, 19.75], [-2.12, 1.62, 19.75], [-0.55, 4.79, 21.47], [-3.01, 6.04, 21.45], [2.85, 6.92, 22.09], [0.36, 7.92, 21.98], [-3.18, 5.05, 23.96], [-0.55, 4.46, 24.04], [0.72, 9.11, 24.17], [-1.71, 2.11, 24.19], [-0.6, 9.07, 48.37], [-3.23, 3.54, 49.04], [-2.15, 2.87, 46.92], [-2.17, 10.08, 46.83], [-0.92, 9.29, 44.84], [-3.34, 3.64, 44.87], [-2.13, 2.88, 42.87], [-2.16, 10.08, 42.87], [-0.93, 9.3, 40.89], [-3.36, 3.65, 40.89], [-2.13, 2.88, 38.91], [-2.16, 10.08, 38.91], [-0.93, 9.3, 36.92], [-3.36, 3.65, 36.92], [-2.13, 2.88, 34.94], [-2.16, 10.08, 34.94], [-0.93, 9.3, 32.96], [-3.36, 3.65, 32.96], [-2.11, 2.87, 31.01], [-2.18, 10.07, 30.98], [-0.98, 9.33, 28.97], [-3.42, 3.69, 29.08], [-1.9, 2.68, 27.54], [-2.01, 10.01, 26.86], [4.2, 5.85, 48.37], [-8.03, 6.75, 49.04], [-6.95, 6.09, 46.92], [2.63, 6.87, 46.83], [3.88, 6.08, 44.84], [-8.14, 6.85, 44.87], [-6.93, 6.09, 42.87], [2.64, 6.87, 42.87], [3.87, 6.09, 40.89], [-8.16, 6.87, 40.89], [-6.93, 6.09, 38.91], [2.64, 6.87, 38.91], [3.87, 6.09, 36.92], [-8.16, 6.87, 36.92], [-6.93, 6.09, 34.94], [2.64, 6.87, 34.94], [3.87, 6.09, 32.96], [-8.16, 6.87, 32.96], [-6.92, 6.08, 30.99], [2.67, 6.85, 30.95], [3.89, 6.02, 28.95], [-8.16, 6.88, 28.98], [-6.54, 5.87, 27.48], [2.71, 6.78, 26.91], [-3.0, 5.85, 48.37], [-0.83, 6.75, 49.04], [0.25, 6.09, 46.92], [-4.57, 6.87, 46.83], [-3.32, 6.08, 44.84], [-0.94, 6.85, 44.87], [0.27, 6.09, 42.87], [-4.56, 6.87, 42.87], [-3.33, 6.09, 40.89], [-0.96, 6.87, 40.89], [0.27, 6.09, 38.91], [-4.56, 6.87, 38.91], [-3.33, 6.09, 36.92], [-0.96, 6.87, 36.92], [0.27, 6.09, 34.94], [-4.56, 6.87, 34.94], [-3.33, 6.09, 32.96], [-0.96, 6.87, 32.96], [0.29, 6.09, 31.0], [-4.56, 6.87, 30.97], [-3.38, 6.13, 28.93], [-1.0, 6.89, 29.02], [0.55, 5.83, 27.52], [-4.4, 6.74, 26.79], [1.8, 2.64, 48.37], [-5.63, 9.97, 49.04], [-4.55, 9.3, 46.92], [0.23, 3.65, 46.83], [1.48, 2.87, 44.84], [-5.74, 10.06, 44.87], [-4.53, 9.3, 42.87], [0.24, 3.65, 42.87], [1.47, 2.88, 40.89], [-5.76, 10.08, 40.89], [-4.53, 9.3, 38.91], [0.24, 3.65, 38.91], [1.47, 2.88, 36.92], [-5.76, 10.08, 36.92], [-4.53, 9.3, 34.94], [0.24, 3.65, 34.94], [1.47, 2.88, 32.96], [-5.76, 10.08, 32.96], [-4.57, 9.31, 30.92], [0.26, 3.65, 30.97], [1.46, 2.91, 28.94], [-5.74, 10.02, 28.84], [-4.35, 9.22, 26.87], [0.28, 3.54, 26.85]], "largest_force_eV_per_A": 0.017}, "notes_on_the_results": {"warnings": ["The joined cell has rearranged, moving an atom of O in KO by 1.3 Å, and another search could end elsewhere."]}, "run_times": ["structure search with the learned potential PET-MAD and D3 (192 atoms): 676 s on 16 vCPUs (AMD EPYC).", "r²SCAN+rVV10 potentials and edges of a bulk crystal in our DFT code, 2 runs (2 to 8 atoms): 4 to 9 s each on 16 vCPUs (AMD EPYC, Intel Xeon).", "HSE06 band edges of a bulk crystal in our DFT code, 2 runs (2 to 8 atoms): 7 to 11 s each on 16 vCPUs (AMD EPYC, Intel Xeon).", "r²SCAN+rVV10 relaxation of a slab in our DFT code, 3 runs (96 to 192 atoms): 93 to 1,283 s each on 16 vCPUs (Intel Xeon).", "r²SCAN+rVV10 single point of a slab in our DFT code, 3 runs (96 to 192 atoms): 46 to 906 s each on 16 vCPUs (Intel Xeon)."]}